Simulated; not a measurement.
{"reaction": "Ir(C2H4)Cp + N2O → IrO(C2H4)Cp + N2", "what": "Oxidation in the gas: N2O gives its O to the metal.", "abbreviations": {"Cp": "cyclopentadienyl, C5H5"}, "about": "One reaction of two uncharged molecules in the gas. The first is a precursor for atomic layer or chemical vapour deposition, a fragment of one or the product of its earlier exchanges, and the other a co-reactant, etchant, by-product or radical that it may meet. Such reactions run where doses overlap, and are only analogues of those on a surface. The reaction was listed by rule, so the same pair may react faster in another way, and its molecules may never have been made. Each is taken as a monomer, though some, such as BH3 and many of Al's, dimerise. Formulas show which atoms are joined, and no multiple bonds.", "method": {"program": "PySCF 2.15.1, in Gaussian basis sets with density fitting. Elements beyond Kr have scalar-relativistic core potentials, and lighter ones no relativity.", "search": "The learned potential OrbMol-v2 searched each molecule's shapes, conformers and spins. It sought the path from random guesses with the bonds half made, and by drawing the free molecules together, and followed each saddle down on both sides. Isomers of one complex are taken to interconvert freely.", "structures": "The lowest few forms of each molecule and the lowest path's saddles were relaxed in ωB97X-D3(BJ), in def2-TZVP with def2-SVP on C and H. So were that path's intermediates, and the reactants' complex and the deepest one where the potential binds them by over 34 kJ/mol, in one whole spin. That functional also gave the harmonic vibrations (by finite differences), the dipoles, the Mayer bond orders and the Hirshfeld charges, whose free atoms are spherical, spin-restricted Hartree–Fock ones.", "energies": "Single points on those structures in def2-TZVPD, with no counterpoise correction. ωB97M-V is the main method, and each molecule has the spin that is lowest in it. Open shells are unrestricted, and so is a singlet saddle, pair's complex or molecule with a partly filled d shell, where ωB97X-D3(BJ) finds that lower. Those states were tested for stability only in that functional, from which the others start. The d⁰ molecules of Cr, Ru and Os were tested too, unless a doubt says otherwise, but are taken as open shells only where all four functionals prefer that by 8 kJ/mol or more, since exact exchange favours it. Other singlet molecules are restricted and untested. r²SCAN has no exact exchange, and usually puts barriers too low. Spin–orbit coupling is left out, but for the levels of free O, OH and halogen atoms, which are from separate first-order PBE0 runs in our DFT code.", "CCSD(T)": "On restricted Hartree–Fock orbitals with a frozen core, in def2-TZVPP, plus MP2's change on going to def2-QZVPP. It isn't extrapolated to a complete basis. Transition metals' outer s and p shells, and the d shells of Ga to Br and In to I, are correlated in these valence bases with no counterpoise correction, which overbinds their saddles and complexes (by up to 26 kJ/mol, or 39%, in a few tests in MP2).", "thermal_terms": "Ideal gases at 1 bar, of rigid rotors with unscaled harmonic vibrations, each in one conformer. The entropy of modes under about 100 cm⁻¹ is damped by Grimme's formula. All the methods share these terms.", "rates": "Transition-state theory from the free reactants over each saddle, with Eckart's tunnelling. That is in series with their meeting, as hard spheres 5 Å across, and with the products' parting, by detailed balance with such a meeting (or for a single product, with its falling apart at kT/h). They're forward rates, in the limit of high pressure, with any complex in a steady state. An error of 10 kJ/mol changes one eightfold at 300 °C. The shared entropies' error can be tenfold too, and isn't in the spread."}, "known_errors": ["Against measurements on small molecules, ωB97M-V missed three of our five marks. Its reaction enthalpies are off by 7 kJ/mol on average (8%) in 27 cases with no transition metal, which passed, and by 20 (24%) in 14 with one, which missed. Its 16 rates of abstraction are off threefold on average, which passed. Its 12 other rates are off twentyfold, and their changes between like cases by 106%, which missed. The worst are its only two of transition metals: Ti(NMe2)4 with NH3 is ten million times too slow, for no known reason, and Fe(CO)4 with H2, which changes spin, 20,000 times too fast. Its 20 activation energies are off by 7 kJ/mol (42%), which missed. In that order CCSD(T), which lacks that Ti case, is off by 6%, 16%, elevenfold, eightfold and 21%. Four more cases have no calculated rate. Nearly all the rates are of silanes and germanes, and none is of Mo, W, Ru, Rh or Ir, nor of an exchange between centres, a silylation, an addition to an oxo or a transfer of O.", "In 47 random cases with a rate, most of them small, a separate search from other random starts gave one over ten times higher in 1 (2%), by 300,000 times, and over ten times lower in 2.", "DFT refines only the potential's lowest saddle for a stage, unless that fails. "], "molecules": {"Ir(C2H4)Cp": {"spin": "singlet", "charges_e": ["Ir +0.16"], "dipole_D": 1.53, "symmetry_number": 1}, "N2O": {"spin": "singlet", "reacting_bonds": ["N–O 1.18 Å, order 1.74"], "charges_e": ["N +0.22"], "dipole_D": 0.16, "symmetry_number": 1}, "IrO(C2H4)Cp": {"spin": "singlet", "other_spins_over_it_kJ_mol": {"triplet": {"ωB97M-V": 11.6, "PW6B95-D3(BJ)": 7.7, "PBE0-D3(BJ)": 2.8, "r²SCAN-D4": -0.9}}, "reacting_bonds": ["Ir–O 1.78 Å, order 1.59"], "charges_e": ["Ir +0.27"], "dipole_D": 4.45, "symmetry_number": 1}, "N2": {"spin": "singlet", "dipole_D": 0.0, "symmetry_number": 2}}, "reaction_enthalpy_at_298_K_kJ_mol": {"ωB97M-V": -210.9, "PW6B95-D3(BJ)": -190.8, "PBE0-D3(BJ)": -173.7, "r²SCAN-D4": -192.3, "CCSD(T)": -237.1, "range": "63.4 kJ/mol, 32% of their mean size", "signs": "agree"}, "of_which_zero_point_kJ_mol": -3.0, "reaction_entropy_at_298_K_J_mol_K": -3.5, "ωB97M-V_reaction_free_energy_at_1_bar_kJ_mol": {"100 °C": -209.6, "200 °C": -209.5, "300 °C": -209.5, "400 °C": -209.5}, "paths": [{"whole_spin": "singlet", "tries": 744, "path": "The lowest found. A lower one may exist.", "stages": [{"saddle_between": "the reactants' complex and the products' complex, by descents in DFT", "imaginary_mode_cm-1": "1525i", "enthalpy_over_the_free_reactants_at_298_K_kJ_mol": {"ωB97M-V": 39.7, "PW6B95-D3(BJ)": 33.5, "PBE0-D3(BJ)": 29.2, "r²SCAN-D4": 7.0, "range": "32.7 kJ/mol, 120% of their mean size", "signs": "agree"}, "of_which_zero_point_kJ_mol": -1.1, "entropy_at_298_K_J_mol_K": -150.0, "parting": ["N–O 1.27 Å, order 1.23"], "forming": ["Ir–O 2.07 Å, order 0.44"], "other_bonds_between_the_two": ["Ir–N 3.55 Å, order 0.14"], "charge_on_the_first_reactants_atoms_e": 0.1, "spin_on_them": -0.4, "structure_Å": "Ir 0.00 0.00 0.00; C 1.94 -0.76 -0.21; H 1.98 -1.70 -0.76; H 2.64 0.00 -0.57; C 1.57 -0.75 1.18; H 1.32 -1.69 1.68; H 2.01 0.00 1.84; C -1.84 0.26 -1.30; H -1.97 1.06 -2.04; C -2.24 0.33 0.08; H -2.74 1.17 0.55; C -1.88 -0.89 0.71; H -2.07 -1.17 1.74; C -1.21 -1.71 -0.28; H -0.85 -2.73 -0.13; C -1.23 -1.00 -1.54; H -0.84 -1.36 -2.49; N -0.70 3.48 0.11; N 0.26 2.87 0.11; O 0.85 1.82 0.52"}], "lowest_complexes_found": [{"what": "the reactants' complex", "enthalpy_over_the_free_reactants_at_298_K_kJ_mol": {"ωB97M-V": -78.1, "PW6B95-D3(BJ)": -83.2, "PBE0-D3(BJ)": -92.6, "r²SCAN-D4": -97.7, "range": "19.6 kJ/mol, 22% of their mean size", "signs": "agree"}, "entropy_at_298_K_J_mol_K": -159.2, "parting": ["N–O 1.19 Å, order 1.81"], "forming": ["Ir–O 4.30 Å, order 0.04"], "other_bonds_between_the_two": ["Ir–N 1.99 Å, order 0.54"], "charge_on_the_first_reactants_atoms_e": -0.05}]}], "rates": {"°C": [100, 200, 300, 400], "log10_rate_constant_cm3_per_molecule_and_s": {"ωB97M-V": [-19.1, -18.1, -17.3, -16.8], "PW6B95-D3(BJ)": [-18.3, -17.4, -16.8, -16.3], "PBE0-D3(BJ)": [-17.7, -17.0, -16.4, -15.9], "r²SCAN-D4": [-14.9, -14.7, -14.5, -14.3], "range": [4.2, 3.4, 2.8, 2.5]}, "ωB97M-V_log10_chance_per_collision": [-9.7, -8.7, -8.0, -7.4], "ωB97M-V_limited_at_300_°C_by": "a saddle", "ωB97M-V_tunnelling_factor_at_the_highest_saddle": [5.1, 2.6, 1.9, 1.6]}, "doubts": ["N2O's saddles are easily missed. In 49 such reactions of carbonyls, half as many tries again raised three rates (6%) by two to six powers of ten, so a far faster path may exist.", "Some of these results are doubtful; see the notes after them."], "notes_on_the_results": {"doubts": ["The singlet saddle mixes spins (⟨S²⟩ is 0.33 in ωB97M-V, for 0), so one determinant describes it poorly, and nothing was projected out."]}, "run_times": ["search over shapes, conformers and spins, with the learned potential OrbMol-v2, 4 runs (2 to 18 atoms): 12 to 123 s each on 4 vCPUs (AMD EPYC, Intel Xeon).", "ωB97X-D3(BJ) relaxations and vibrations, and single points in four functionals, in PySCF, 2 runs (17 to 18 atoms): 1,036 to 3,574 s each on 8 vCPUs (AMD EPYC).", "ωB97X-D3(BJ) relaxations and vibrations, and single points in four functionals, in PySCF, 2 runs (2 to 3 atoms): 9 to 39 s each on 4 vCPUs (AMD EPYC).", "search for a reaction's path, with the learned potential OrbMol-v2, 3 runs (20 atoms): 1,483 to 1,680 s each on 16 vCPUs (AMD EPYC).", "ωB97X-D3(BJ) saddle search and vibrations, and single points in four functionals, in PySCF (20 atoms): 7,559 s on 8 vCPUs (AMD EPYC).", "ωB97X-D3(BJ) relaxation of a complex, its vibrations, and single points in four functionals, in PySCF (20 atoms): 2,628 s on 8 vCPUs (AMD EPYC).", "CCSD(T) in a triple-zeta basis, and MP2 in that and a quadruple-zeta one, in PySCF, 2 runs (17 to 18 atoms): 3,228 to 3,659 s each on 32 vCPUs (AMD EPYC).", "CCSD(T) in a triple-zeta basis, and MP2 in that and a quadruple-zeta one, in PySCF, 2 runs (2 to 3 atoms): 11 to 19 s each on 4 vCPUs (AMD EPYC)."]}